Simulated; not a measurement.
{"formula": "Co3Be2Si", "space_group": "P-3m1", "property": "Bader charges", "method": {"name": "r²SCAN, with Bader's analysis of the density", "program": "our DFT code", "known_error": "In our tests on over 100 crystals, our DFT code's and VASP's mean charges of an element differed by 0.01 e in the median, and by about 0.3 e at most, in perchlorates, where our DFT code's match a calculation with all the electrons."}, "notes": ["Sites are numbered by element in the order of the structure's list, and are given only where an element's atoms differ by 0.05 e or more.", "A Bader charge is not an oxidation state: in a salt it's usually smaller, and in an alloy it also counts how the atoms share the space.", "Our own script averages the atoms' charges, and gives any maximum of the density on a bond between two like atoms of a non-metal or metalloid to those atoms.", "Electrons between the atoms, as in an electride, count as an atom's unless the density has a maximum there."], "structure": {"cell": {"a": 3.714, "c": 4.557}, "sites": [["Co", "1a", 0, 0, 0], ["Co", "2d", "1/3", "2/3", 0.3316], ["Be", "2d", "1/3", "2/3", 0.8433], ["Si", "1b", 0, 0, 0.5]], "relaxed_in": "r²SCAN", "starting_structure": "a guess, made by putting other elements into another crystal's structure, and relaxing or resizing it with learned potentials"}, "values": {"mean_charges_e": {"Co": -1.21, "Be": 1.58, "Si": 0.47}, "charges_of_unlike_sites_e": {"Co1": -1.34, "Co2": -1.15}, "mean_basin_volumes_Å3": {"Co": 13.6, "Be": 1.9, "Si": 9.8}}, "ground_state": {"method": "r²SCAN", "program": "our DFT code", "energy_above_hull_meV_per_atom": 0, "magnetic_order": "none"}, "run_times": {"this_property": ["Our DFT code, r²SCAN single point with Bader charges (6 atoms, 1,859 k-points): 23 s on 4 vCPUs (Intel Xeon)."]}}